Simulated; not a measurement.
{"property": "cleavage", "host": "HfO2", "host_structure": "baddeleyite", "plane": "(0 1 0)", "series": ["The cleavage of baddeleyite HfO2", "The cleavage of baddeleyite crystals on (0 1 0)"], "definition": "The work of separation is the energy to part the crystal at a cut, per unit area, and so is the sum of the two new faces' energies. The rigid one moves the two sides apart with no atom relaxed, and the traction is its slope with the opening. The cut is the one with the lowest relaxed work that was found in the plane's own cell, and the lowest work also counts any wider cell that was searched. Griffith's toughness is the stress intensity at which a sharp mode-I crack on this plane releases the lowest work, by anisotropic elasticity in plane strain. It is given as a range over the directions of the crack's front. It leaves out lattice trapping and plastic flow, so a ductile metal's real toughness is far higher. The z axis is the plane's normal, so a slab's upper face is (0 1 0).", "method": "r²SCAN in VASP 6.6.1 (a patched build), on 36 atoms that are 15.5 Å thick, in a cell of 5.11 × 5.28 Å at 80°, with about 12.5 Å of vacuum once they're apart. The learned potential PET-MAD ranked 20 cuts of the plane's own cell, and searched the lowest for other forms, in 160 relaxations from shakes and bursts of heat. It searched 3 doubled cells likewise, for reconstructions and stepped cuts, in 3212 more. r²SCAN then relaxed the starts that are listed, and every value and structure here is DFT's. No atom was added or removed, and a reconstruction of a longer period would be missed. Forms in which N or O pairs as in a molecule were left out, where there was any other. Proposed forms in which a layer peels off were left out, since in a metastable crystal they begin another phase. So were clean faces on which the search's heat or hard shakes had put an atom on another element's site, or sunk one metal below another, which takes diffusion. The slab's middle, with 8 of its atoms, was held as in the crystal. The rest was relaxed on 8 k-points, and the energy is on 19 k-points, with Gaussian smearing of 0.07 eV and, where its faces differ, a dipole correction. A relaxation had that only if the slab has a gap and its two vacuum levels differ by over 1 eV. The closed cell has the same points in the plane, and its cut was opened by lengthening its third vector. All values are from plane waves to 600 eV and the PAW datasets Hf_sv_GW and O_GW_new. Stresses were corrected for the basis's Pulay stress. Moments, parallel on each face, were tried on the atoms that lose bonds, in the rigid cut and in any low slab with a gap under 0.6 eV. A magnetic state is given if it's over 4 meV lower, so where moments are just setting in, a traction can be too high by a few per cent of the peak. PBEsol and r²SCAN+rVV10 repeated the key energies, and the traction at r²SCAN's peak, as single points on its structures, strained to their own lattices, but for r²SCAN+rVV10, which is on r²SCAN's. HSE06 repeated the relaxed work on the unstrained structures and 8 k-points, with r²SCAN's change to the finer mesh added. The other functionals had the starting moments of r²SCAN's magnetic states, and tried no others. Bader's charges are from critic2. Neighbours are listed out to 2.49 Å, or to 1.22 times the nearest one's distance if that is more, and gaps are those on the k-mesh. There is no spin–orbit coupling, zero-point motion or temperature.", "known_errors": "On the cases calculated so far, the main method missed its check against published measurements, most of them taken from abstracts or at second hand: Griffith's toughness was off by 31% (0.18 MPa√m) at the median of 37 measured planes of brittle crystals, and too low in 25, and the order was right in 92% of the pairs whose measurements differ by over 30%. The plane of lowest toughness was one that is seen to cleave most readily in 36 of 47 crystals. In a sample of planes, a finer k-mesh or a thicker slab moved the work by under 1%, but by 3% where a face reconstructs deeply. Single points in a second code, our DFT code, on the same structures gave most works within 2%, and all within about 4%. With dispersion a slab still attracts its images: twice the vacuum raised such functionals' works by up to 0.013 J/m², which is 3% of a layered crystal's. A harder search of the wider cells was then added wherever a wider form competes, except in metallic elements, but such a plane may have a still lower one. The traction is that of the cut of the lowest rigid work, and on the learned potential another cut's peak is over 10% lower in 4% of planes.", "doubts": ["Some of these results are doubtful; see the notes after them."], "rigid_work_of_separation_J_per_m2": {"r2SCAN": 6.36, "PBEsol": 5.97, "r2SCAN+rVV10": 6.85}, "relaxed_work_of_separation_J_per_m2": {"r2SCAN": 3.33, "PBEsol": 3.11, "r2SCAN+rVV10": 3.78, "HSE06": 3.09}, "agreement_on_the_lowest_work": "The methods span 0.69 J/m², or 21% of their mean size.", "peak_traction_GPa": {"r2SCAN": 47.0, "PBEsol": 45.0, "r2SCAN+rVV10": 48.5}, "agreement_on_the_traction": "The methods span 3.5 GPa, or 7% of their mean size.", "opening_at_the_peak_r2SCAN_ang": 0.55, "Griffith_toughness_r2SCAN_MPa_sqrt_m": [1.02, 1.1], "stiffness_along_the_normal_r2SCAN_GPa": 446, "cut": {"bonds_broken_in_the_cell": "2 Hf–O of 2.04 Å, 2 Hf–O of 2.16 Å, 2 Hf–O of 2.23 Å, 2 O–O of 2.53 Å", "outermost_atoms": "1 O on both faces", "gap_between_its_atomic_planes_ang": 0.08, "bonds_broken_per_nm2": 30.1, "rigid_work_per_broken_bond_r2SCAN_eV": 1.32}, "perfect_crystal_r2SCAN": {"space_group": "P2_1/c (14)", "conventional_cell_to_which_the_indices_refer": {"a_ang": 5.109, "b_ang": 5.18, "c_ang": 5.281, "beta": 99.51}, "gap_eV": 4.55, "atoms": [{"element": "O", "neighbours_ang": "1 Hf at 2.139, 1 Hf at 2.163, 2 Hf at 2.235, 1 O at 2.530, 1 O at 2.565", "bader_charge_e": -1.36}, {"element": "O", "neighbours_ang": "2 Hf at 2.047, 1 Hf at 2.136", "bader_charge_e": -1.3}, {"element": "Hf", "neighbours_ang": "2 O at 2.047, 2 O at 2.137, 1 O at 2.163, 2 O at 2.235", "bader_charge_e": 2.66}]}, "rigid_opening_r2SCAN": {"columns": ["opening_ang", "energy_J_per_m2", "traction_GPa", "gap_eV"], "rows": ["0 | 0.0 | 0.03 | 4.57", "0.15 | 0.207 | 25.5 | 4.49", "0.3 | 0.709 | 39.9 | 4.28", "0.45 | 1.362 | 46.1 | 4.01", "0.55 | 1.829 | 47.0 | 3.82", "0.6 | 2.063 | 46.8 | 3.74", "0.8 | 2.963 | 42.6 | 3.46", "1.05 | 3.923 | 34.0 | 3.22", "1.4 | 4.892 | 21.8 | 2.96", "1.9 | 5.667 | 10.4 | 2.68", "2.6 | 6.116 | 3.68 | 2.49", "3.6 | 6.307 | 0.88 | 2.45", "apart | 6.362 | – | 2.44"]}, "starts_on_the_coarser_mesh_r2SCAN": [{"start": "the rigid cut", "cut": {"bonds_broken_in_the_cell": "2 Hf–O of 2.05 Å, 2 Hf–O of 2.14 Å, 2 Hf–O of 2.16 Å, 2 Hf–O of 2.23 Å", "outermost_atoms": "1 O on both faces", "shape": "the sides interlock by 0.89 Å"}, "work_J_per_m2": 3.56, "ended": "with atoms on other sites"}, {"start": "the rigid cut", "cut": {"bonds_broken_in_the_cell": "1 Hf–O of 2.04 Å, 1 Hf–O of 2.05 Å, 2 Hf–O of 2.14 Å, 1 Hf–O of 2.16 Å, 1 Hf–O of 2.23 Å, 1 Hf–O of 2.24 Å, 2 O–O of 2.53 Å, 1 O–O of 2.57 Å", "outermost_atoms": "1 O on both faces", "shape": "the sides interlock by 0.49 Å"}, "work_J_per_m2": 4.55, "ended": "with atoms on other sites"}, {"start": "another start's end, with its atoms renumbered", "work_J_per_m2": 3.56}, {"start": "the rigid cut", "work_J_per_m2": 4.42}, {"start": "another start's end, with its atoms renumbered", "work_J_per_m2": 4.55}, {"start": "the potential's lowest", "work_J_per_m2": 3.33, "ended": "as the one given"}, {"start": "the potential's lowest", "work_J_per_m2": 3.33}, {"start": "the potential's lowest", "work_J_per_m2": 3.33}, {"start": "a shake of the best", "work_J_per_m2": 3.33}], "relaxed_slab_r2SCAN": {"slab_gap_eV": 4.24, "ionisation_energy_of_the_highest_filled_level_which_may_be_a_surface_state_eV": 8.27, "outermost_atoms_of_either_face": [{"element": "O", "depth_ang": 0.0, "moved_outwards_ang": -0.37, "moved_sideways_ang": 0.32, "neighbours_ang": "1 Hf at 1.971, 1 Hf at 1.995", "bader_charge_e": -1.24}, {"element": "O", "depth_ang": 0.01, "moved_outwards_ang": 0.03, "moved_sideways_ang": 1.08, "neighbours_ang": "2 Hf at 1.978", "bader_charge_e": -1.24}, {"element": "Hf", "depth_ang": 1.06, "moved_outwards_ang": 0.05, "moved_sideways_ang": 0.17, "neighbours_ang": "1 O at 1.982, 1 O at 1.995, 2 O at 2.147, 1 O at 2.232, 1 O at 2.243", "bader_charge_e": 2.62}, {"element": "Hf", "depth_ang": 1.06, "moved_outwards_ang": -0.39, "moved_sideways_ang": 0.37, "neighbours_ang": "2 O at 1.972, 2 O at 2.125, 1 O at 2.297, 1 O at 2.376", "bader_charge_e": 2.6}, {"element": "O", "depth_ang": 1.83, "moved_outwards_ang": 0.79, "moved_sideways_ang": 0.88, "neighbours_ang": "1 Hf at 2.127, 1 Hf at 2.150, 1 Hf at 2.276, 1 Hf at 2.293", "bader_charge_e": -1.37}], "structure": {"cell_ang": [[5.109, 0.0, 0.0], [0.873, 5.208, 0.0], [0.0, 0.0, 28.0]], "atoms_ang": ["O -2.165 2.539 6.618", "O -5.151 -0.090 6.629", "Hf -3.205 3.837 7.677", "Hf -1.103 1.220 7.673", "O 0.824 5.244 9.258", "O -2.118 2.500 9.194", "O -2.597 -0.085 8.487", "O 0.397 2.550 8.451", "Hf -0.678 3.771 10.043", "Hf -3.674 1.290 10.061", "O -4.079 3.144 10.960", "O -1.495 5.283 11.204", "O -1.523 2.764 11.654", "O -4.680 0.717 11.766", "Hf -3.004 4.126 12.467", "Hf -1.232 1.083 12.901", "O 0.372 4.386 13.533", "O -2.367 2.710 13.938", "O -2.803 0.106 14.020", "O -0.065 1.782 14.425", "Hf -0.795 3.687 15.057", "Hf -3.441 1.522 15.491", "O -4.244 3.321 16.192", "O -1.087 5.368 16.304", "O -1.931 2.679 16.754", "O -4.515 0.540 16.998", "Hf -3.237 3.894 17.897", "Hf -1.114 1.167 17.915", "O 0.833 5.154 19.507", "O -2.161 2.520 19.471", "O -2.554 -0.105 18.764", "O 0.388 2.640 18.700", "Hf -0.667 3.824 20.285", "Hf -3.641 1.233 20.281", "O -4.715 2.514 21.329", "O -1.729 5.144 21.340"]}}, "notes_on_the_results": {"doubts": ["The clean slab's relaxation reaches its held middle, whose bonds changed by up to 3.7% and whose forces reach 1.4 eV/Å. So a thicker slab may give a lower work.", "Atoms over 2 Å below the clean slab's faces moved by up to 1.3 Å, which in a metastable crystal may begin another phase. Part of the gain would then be the crystal's, and grow with the slab's thickness."]}, "run_times": ["r²SCAN relaxation of the crystal, in VASP (12 atoms): 410 s on 32 vCPUs (AMD EPYC).", "a search of cuts and their faces on the learned potential PET-MAD (36 atoms): 456 s on 16 vCPUs (AMD EPYC).", "r²SCAN relaxation of a slab, in VASP, 8 runs (36 atoms): 938 to 6,312 s each on 32 vCPUs (AMD EPYC, Intel Xeon).", "r²SCAN relaxation of a slab, from a shake, in VASP (36 atoms): 1,360 s on 32 vCPUs (Intel Xeon).", "r²SCAN single point of a slab, in VASP, 6 runs (36 atoms): 306 to 972 s each on 32 vCPUs (AMD EPYC, Intel Xeon).", "r²SCAN single point of the closed cell, in VASP, 2 runs (36 atoms): 178 to 310 s each on 32 vCPUs (AMD EPYC).", "r²SCAN single point of a partly opened cut, in VASP, 11 runs (36 atoms): 216 to 533 s each on 32 vCPUs (AMD EPYC, Intel Xeon).", "PBEsol relaxation of the crystal, in VASP (12 atoms): 222 s on 32 vCPUs (AMD EPYC).", "PBEsol single point of the closed cell, in VASP (36 atoms): 183 s on 32 vCPUs (AMD EPYC).", "PBEsol single point of a slab, in VASP, 2 runs (36 atoms): 394 to 523 s each on 32 vCPUs (AMD EPYC).", "PBEsol single point of a partly opened cut, in VASP (36 atoms): 305 s on 32 vCPUs (AMD EPYC).", "r²SCAN+rVV10 single point of the closed cell, in VASP (36 atoms): 169 s on 32 vCPUs (Intel Xeon).", "r²SCAN+rVV10 single point of a slab, in VASP, 2 runs (36 atoms): 537 to 641 s each on 32 vCPUs (AMD EPYC).", "r²SCAN+rVV10 single point of a partly opened cut, in VASP (36 atoms): 236 s on 32 vCPUs (AMD EPYC).", "HSE06 single point of the closed cell, in VASP (36 atoms): 3,353 s on 32 vCPUs (AMD EPYC).", "HSE06 single point of a slab, in VASP (36 atoms): 4,652 s on 32 vCPUs (Intel Xeon).", "a search of faces in a wider cell on the learned potential PET-MAD, 6 runs (72 atoms): 1,386 to 6,627 s each on 16 vCPUs (AMD EPYC).", "r²SCAN phonons and stiffness of the unstrained crystal, in VASP (24 atoms): 1,465 s on 32 vCPUs (Intel Xeon)."]}